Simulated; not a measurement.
{"series": "Core-level shifts of N in diamond", "what_changes": "its site, its partner and the charge", "about": "These values are gathered from the members' own records, and the series may have further members that aren't given here. A pair of members is compared in the methods that have both. The methods disagree on it if two put it in opposite orders, each by more than any stated margin, and it's otherwise too close to tell if one is within that margin. Signs are counted likewise. A percentage is null where the mean size is within the margin. Agreement between methods doesn't show that they're right.", "quantities": [{"quantity": "its N 1s shift, against the line of N_C(+1) in the same crystal, in eV", "methods_and_checks": ["Each is a ΔSCF shift in VASP, with a whole core hole, on r²SCAN's structure in a cell of 216 sites, and is positive for a higher binding energy. A small v is a vacancy. This method missed its lab check: r²SCAN's shifts of hosts' atoms were a mean 56% off those measured for the same bonds at surfaces, at interfaces and in films, mostly too large at charged defects and too small at neutral ones, and its shifts of guests were 89% off. That of Si–H in silicon had the wrong sign, and no metal's line was checked. With one k-point, atoms that should be alike beside a deep defect in silicon can differ in their places and shifts, and the most shifted of them is the one given. This host has shown the same error."], "members": [{"member": "Al_C–N_C(-2)", "note": "The N has 2 C at 1.36 Å and 1 Al at 1.68 Å.", "r²SCAN": -8.2, "HSE06": -8.56, "PBEsol": -8.06}, {"member": "Al_C–N_C(0)", "note": "The N has 3 C at 1.51 Å and 1 Al at 1.76 Å.", "r²SCAN": -2.3, "HSE06": -2.41, "PBEsol": -2.31}, {"member": "As_C–N_C(0)", "note": "The N has 2 C at 1.38 Å and 1 As at 1.70 Å.", "r²SCAN": -5.33, "HSE06": -5.54, "PBEsol": -5.26}, {"member": "B_C–N_C(0)", "note": "The N has 3 C at 1.53 Å and 1 B at 1.60 Å.", "r²SCAN": -1.76, "HSE06": -1.82, "PBEsol": -1.75}, {"member": "Be_C–N_C(-1)", "note": "The N has 3 C at 1.51 Å and 1 Be at 1.65 Å.", "r²SCAN": -3.39, "HSE06": -3.5, "PBEsol": -3.37}, {"member": "Ge_C–N_C(+1)", "note": "The N has 3 C at 1.52 Å and 1 Ge at 1.79 Å.", "r²SCAN": -0.91, "HSE06": -0.97, "PBEsol": -0.9}, {"member": "Ge_C–N_C(-1)", "note": "The N has 2 C at 1.38 Å and 1 Ge at 1.71 Å.", "r²SCAN": -6.55, "HSE06": -6.82, "PBEsol": -6.43}, {"member": "Mg_C–N_C(-1)", "note": "The N has 3 C at 1.48 Å and 1 Mg at 1.81 Å.", "r²SCAN": -3.75, "HSE06": -3.89, "PBEsol": -3.75}, {"member": "N_C(-1)", "note": "The N has 3 C at 1.44 Å.", "r²SCAN": -5.0, "HSE06": -5.26, "PBEsol": -4.92}, {"member": "N_C–H_i(0)", "note": "The N has 1 H at 1.30 Å and 3 C at 1.45 Å.", "r²SCAN": -3.74, "HSE06": -3.93, "PBEsol": -3.7}, {"member": "N_C–N_C(0)", "note": "The N has 3 C at 1.44 to 1.45 Å.", "r²SCAN": -4.21, "HSE06": -4.41, "PBEsol": -4.17}, {"member": "N_C–O_C(+1)", "note": "The N has 3 C at 1.46 Å.", "r²SCAN": -3.31, "HSE06": -3.48, "PBEsol": -3.28}, {"member": "N_C–O_C(-1)", "note": "The N has 3 C at 1.44 to 1.46 Å.", "r²SCAN": -5.02, "HSE06": -5.2, "PBEsol": -4.99}, {"member": "N_C–S_C(+1)", "note": "The N has 3 C at 1.45 Å.", "r²SCAN": -3.5, "HSE06": -3.68, "PBEsol": -3.42}, {"member": "N_C–Si_C(+1)", "note": "The N has 3 C at 1.54 Å and 1 Si at 1.72 Å.", "r²SCAN": -0.77, "HSE06": -0.83, "PBEsol": -0.79}, {"member": "N_C–Si_C(-1)", "note": "The N has 2 C at 1.38 Å and 1 Si at 1.62 Å.", "r²SCAN": -6.54, "HSE06": -6.82, "PBEsol": -6.45}, {"member": "N_C–Sn_C(+1)", "note": "The N has 3 C at 1.51 Å and 1 Sn at 1.91 Å.", "r²SCAN": -1.37, "HSE06": -1.42, "PBEsol": -1.34}, {"member": "N_C–Sn_C(-1)", "note": "The N has 2 C at 1.35 Å and 1 Sn at 1.84 Å.", "r²SCAN": -7.19, "HSE06": -7.47, "PBEsol": -7.04}, {"member": "N_C–v_C(+1)", "note": "The N has 3 C at 1.48 Å.", "r²SCAN": -3.21, "HSE06": -3.31, "PBEsol": -3.19}, {"member": "N_i(+1)", "note": "The N has 3 C at 1.26 to 1.40 Å. With the hole the far atoms feel only part of the charge that they do of a hole in the perfect crystal (64% in r²SCAN and 64% in PBEsol). So some charge may have fallen towards that hole, or another final state may lie close by, and this shift is less sure.", "r²SCAN": -3.44, "HSE06": -3.47, "PBEsol": -3.5}, {"member": "N_i(-1)", "note": "The N has 3 C at 1.27 to 1.38 Å.", "r²SCAN": -6.37, "HSE06": -6.67, "PBEsol": -6.26}], "agreement": {"margin": 0.1, "all methods": {"on_each_member's_sign": {"agree": 21, "disagree": 0}, "on_each_pair's_order": {"agree": 201, "disagree": 0, "too_close_to_tell": 9}}, "HSE06 against r²SCAN": {"on_each_member's_sign": {"agree": 21, "disagree": 0}, "on_each_pair's_order": {"agree": 202, "disagree": 0, "too_close_to_tell": 8}, "mean_difference": -0.171, "mean_absolute_difference_as_percent_of_the_mean_size": 4.2, "mean_absolute_difference_in_changes_between_members_as_percent_of_their_mean_size": 4.6}, "PBEsol against r²SCAN": {"on_each_member's_sign": {"agree": 21, "disagree": 0}, "on_each_pair's_order": {"agree": 202, "disagree": 0, "too_close_to_tell": 8}, "mean_difference": 0.0467, "mean_absolute_difference_as_percent_of_the_mean_size": 1.4, "mean_absolute_difference_in_changes_between_members_as_percent_of_their_mean_size": 2.6}}}]}